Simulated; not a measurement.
{"formula": "Sr2GeP2", "space_group": "P2_1/c", "property": "Bader charges", "method": {"name": "r²SCAN+rVV10, with Bader's analysis of the density", "program": "our DFT code", "known_error": "In our tests on over 100 crystals, our DFT code's and VASP's mean charges of an element differed by 0.01 e in the median, and by about 0.3 e at most, in perchlorates, where our DFT code's match a calculation with all the electrons."}, "notes": ["Sites are numbered by element in the order of the structure's list, and are given only where an element's atoms differ by 0.05 e or more.", "A Bader charge is not an oxidation state: in a salt it's usually smaller, and in an alloy it also counts how the atoms share the space.", "Our own script averages the atoms' charges, and gives any maximum of the density on a bond between two like atoms of a non-metal or metalloid to those atoms."], "caution": "The crystal's structure or ground state is in some doubt; see the notes after the results.", "structure": {"cell": {"a": 8.212, "b": 9.046, "c": 7.192, "beta": 105.63}, "sites": [["Sr", "4e", 0.0047, 0.1377, 0.2576], ["Sr", "4e", 0.474, 0.6636, 0.1002], ["Ge", "4e", 0.354, 0.036, 0.9777], ["P", "4e", 0.2309, 0.605, 0.6665], ["P", "4e", 0.2437, 0.1067, 0.6647]], "relaxed_in": "r²SCAN+rVV10", "starting_structure": "a guess, made by putting other elements into another crystal's structure, and relaxing or resizing it with learned potentials"}, "values": {"mean_charges_e": {"Sr": 1.43, "Ge": 0.02, "P": -1.43}, "charges_of_unlike_sites_e": {"Sr1": 1.46, "Sr2": 1.39}, "mean_basin_volumes_Å3": {"Sr": 19.5, "Ge": 21.0, "P": 34.3}}, "ground_state": {"method": "r²SCAN+rVV10", "program": "our DFT code", "energy_above_hull_meV_per_atom": 20, "magnetic_order": "none"}, "notes_on_the_results": {"notes": ["The remaining notes are on the crystal's structure and ground state.", "At its size, the gap in r²SCAN+rVV10 is typically 20 to 40% too narrow, by our tests, and can be under half the real one."]}, "run_times": {"this_property": ["Our DFT code, r²SCAN+rVV10 single point with Bader charges (20 atoms, 72 k-points): 25 s on 16 vCPUs (AMD EPYC)."]}}